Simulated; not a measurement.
{"formula": "Y(SeO3)Br", "space_group": "Pnma", "property": "band gap", "method": {"name": "HSE06, without phonons or spin–orbit coupling, but for the values that name the coupling", "program": "dft", "known_error": "In our tests on crystals other than halides to which it gave 4 to 6 eV, HSE06 missed 14 measured band gaps by 0.4 eV on average, nearly always too narrow, and 28 edges of absorption by as much, either way."}, "notes": ["HSE06's band edges were sought on its k-mesh, at points where the ground state's bands lie at or near their edges, and where its own levels pointed to a narrower gap. So a place that symmetry doesn't fix is usually taken from those bands, and is only rough.", "Coordinates of k are in the reciprocal axes of the conventional cell."], "structure": {"cell": {"a": 7.505, "b": 6.911, "c": 8.987}, "sites": [["Y", "4c", 0.1061, 0.25, 0.0285], ["Se", "4c", 0.2198, 0.25, 0.6329], ["Br", "4c", 0.4486, 0.25, 0.1774], ["O", "4c", 0.2545, 0.25, 0.817], ["O", "8d", 0.1351, 0.5728, 0.0715]], "relaxed_in": "r²SCAN", "starting_structure": "a guess, made by putting other elements into another crystal's structure, and relaxing or resizing it with learned potentials"}, "values": {"band_gap_eV": 5.51, "gap_type": "indirect", "valence_top_at": "near k = (0.25, 0.25, 0)", "conduction_bottom_at": "near k = (0.44, 0.39, 0.47)", "least_direct_gap_eV": 5.56, "least_direct_gap_at": "near k = (0.29, 0.28, 0.06)", "band_gap_with_spin_orbit_eV": 5.47}, "ground_state": {"method": "r²SCAN", "program": "dft", "energy_above_hull_meV_per_atom": 0, "band_gap_eV": 4.6, "magnetic_order": "none"}, "notes_on_the_results": {"notes": ["The gap with spin–orbit coupling is HSE06's, less the 0.04 eV that the coupling takes from the gap in r²SCAN on this structure."]}, "run_times": {"this_property": ["HSE06 single point with band energies (24 atoms, 3×3×3 k-mesh, bands at 11 k-points): 59 s on 16 vCPUs (Intel Xeon).", "r²SCAN+SOC single point with band energies (24 atoms, 24 k-points, with a search for the band edges over many further k-points): 32 s on 16 vCPUs (Intel Xeon).", "Together these used 24 vCPU-minutes.", "Of these, the runs added for a study of the band edges with spin–orbit coupling (methods run: r²SCAN+SOC) used 8.5 vCPU-minutes.", "A calculation may also rest on runs that weren't added for it."]}}